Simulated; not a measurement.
{"formula": "FeTc2O8", "space_group": "C2/m", "property": "magnetic ground state among collinear orders", "method": {"name": "r²SCAN+rVV10", "program": "dft", "known_error": "On oxides and halides that come out as metals without a U in our tests, it told rightly whether a magnet has a net moment or is an antiferromagnet in 25 of 44, and gave moments to 32 of 38 that have no magnetic order. Its competing phases and elements may have used any of our builds. Put on one zero, their energies agreed within 0.13 meV per atom in nine of ten, but about one magnetic run in fifty ended in another state."}, "notes": ["The moments are spins alone, and a site's is that within a sphere whose radius is about 0.4 of its atom's shortest bond.", "A label such as O3 counts that element's sites, in the structure's order.", "Without a U, r²SCAN+rVV10 can turn an insulating oxide or halide with moments into a metal.", "r²SCAN+rVV10 can give a metal moments that are too large, or that the real one lacks, and can choose the wrong order."], "caution": "Some of these results are doubtful; see the notes after them.", "structure": {"cell": {"a": 9.575, "b": 5.698, "c": 5.718, "beta": 90.49}, "sites": [["Fe", "2a", 0, 0, 0], ["Tc", "4i", 0.3252, 0, 0.2945], ["O", "4i", 0.1456, 0, 0.2502], ["O", "4i", 0.3564, 0, 0.5861], ["O", "8j", 0.1053, 0.2511, 0.8343]], "relaxed_in": "r²SCAN+rVV10", "starting_structure": "a guess, made by putting other elements into another crystal's structure, and relaxing or resizing it with learned potentials"}, "values": {"magnetic_order": "ferromagnetic", "kind_of_order_is_decided_in_this_method": false, "net_moment_μB_per_formula_unit": 4.0, "magnetisation_T": 0.3, "site_moments_μB": {"Fe": 3.59, "Tc": -0.06, "O3": 0.06, "O1": 0.04}, "spin_polarisation_at_fermi_level_percent": -100, "whole_band_gap_of_the_insulating_spin_eV": 2.64, "list_of_orders_from_another_structure_or_filling": [{"order": "parallel spins", "energy_meV_per_magnetic_atom": 0}, {"order": "spins opposed in none of the Fe–Fe pairs at 5.57 Å and all at 5.72 Å", "energy_meV_per_magnetic_atom": 0.8}, {"order": "spins opposed in half of the Fe–Fe pairs at 5.57 Å and none at 5.72 Å", "energy_meV_per_magnetic_atom": 68}, {"order": "spins opposed in all of the Fe–Fe pairs at 5.57 Å and all at 5.72 Å", "energy_meV_per_magnetic_atom": 81}]}, "ground_state": {"method": "r²SCAN+rVV10", "program": "dft", "energy_above_hull_meV_per_atom": 0}, "notes_on_the_results": {"notes": ["By their coarse meshes of k-points, the list's energies can be several meV off.", "The runs in the list of orders had another structure, spin state or filling of the orbitals than the ground state, so their energies don't measure the coupling of its spins.", "The polarisation is averaged over about 0.1 eV, and is negative since it favours the minority spin.", "The crystal's relaxation moved far from the starting structure.", "The crystal's relaxation began in space group P-3m1 with 11 atoms in the primitive cell, and didn't keep that symmetry.", "The magnetic order is undecided, since the lowest states are too close to rank with confidence. One of them has opposed spins and no net moment, and the values are for another.", "This is the lowest state found from 27 collinear starts. The list's distances and energies, per Fe, are from rougher runs with fewer k-points, on one structure close to the final one. With the two compared states relaxed and with the full k-points, the best other state lies 1.6 meV per Fe higher. The list leaves out further states, from +81 up.", "The starting structure's symmetry leaves electrons in a partly filled degenerate level, so strains that split it were tried too, and led to this state.", "Parallel spins gain 31 meV per Fe on leaving the crystal's symmetry, under which the electrons share a degenerate level's orbitals equally. That comes from filling some of those orbitals rather than others, together with the distortion, and mostly from the filling if the atoms hardly move.", "The ground state's Fermi level lies about 0.6 eV above a gap of about 1.3 eV, with 1 electron between them for every 11 atoms. It is a half-metal, with its gap in the majority spin."]}}